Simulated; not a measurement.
{"formula": "In4S3", "space_group": "Pnnm", "property": "infrared spectrum", "method": {"name": "r²SCAN+rVV10, from the harmonic vibrations at Γ and the Born charges, with the response to a field in r²SCAN", "program": "dft", "known_error": "In our tests of r²SCAN on 200 measured infrared and Raman lines of 41 crystals, half of the frequencies were within 1.6% and nine in ten within 7%, soft ones worst, but no intensity was compared with a measurement."}, "notes": ["By symmetry, the optical modes are 14Ag + 14B1g + 7B2g + 7B3g, seen in Raman spectra alone; 6B1u + 13B2u + 13B3u, seen in infrared spectra alone; and 7Au, seen in neither.", "Only a few kinds of bond are examined in naming a mode's motion, so it may also stretch others.", "The lines are at their harmonic, transverse frequencies. Stability away from Γ wasn't calculated. Intensities are areas, averaged over directions and for a mole of the formula as it's written. A relative one has the largest as 100, and is null where symmetry forbids the line. Brackets give the direction of the field that is absorbed. Only the main shares of the kinetic energy are given."], "caution": "Some of these results are doubtful; see the notes after them.", "values": {"infrared_active_lines": 32, "strongest_line_cm-1": 156, "its_intensity_km_per_mol": 651, "total_intensity_km_per_mol": 3503, "highest_polar_longitudinal_frequency_cm-1": 299, "lines": [{"frequency_cm-1": 28, "symmetry": "B3g", "relative_intensity": null, "raman_active": true, "kinetic_energy": "In 98%"}, {"frequency_cm-1": 30, "symmetry": "B2g", "relative_intensity": null, "raman_active": true, "kinetic_energy": "In 99%"}, {"frequency_cm-1": 30, "symmetry": "Au", "relative_intensity": null, "raman_active": false, "kinetic_energy": "In 97%"}, {"frequency_cm-1": 32, "symmetry": "Ag", "relative_intensity": null, "raman_active": true, "kinetic_energy": "In 88%"}, {"frequency_cm-1": 33, "symmetry": "B3u (∥ a)", "relative_intensity": 0, "raman_active": false, "kinetic_energy": "In 95%"}, {"frequency_cm-1": 39, "symmetry": "B1u (∥ c)", "relative_intensity": 4, "raman_active": false, "kinetic_energy": "In 96%"}, {"frequency_cm-1": 40, "symmetry": "B2g", "relative_intensity": null, "raman_active": true, "kinetic_energy": "In 86%"}, {"frequency_cm-1": 40, "symmetry": "B2u (∥ b)", "relative_intensity": 8, "raman_active": false, "kinetic_energy": "In 93%"}, {"frequency_cm-1": 41, "symmetry": "Ag", "relative_intensity": null, "raman_active": true, "kinetic_energy": "In 90%"}, {"frequency_cm-1": 42, "symmetry": "Au", "relative_intensity": null, "raman_active": false, "kinetic_energy": "In 89%"}, {"frequency_cm-1": 43, "symmetry": "B3g", "relative_intensity": null, "raman_active": true, "kinetic_energy": "In 90%"}, {"frequency_cm-1": 44, "symmetry": "B1g", "relative_intensity": null, "raman_active": true, "kinetic_energy": "In 87%"}, {"frequency_cm-1": 44, "symmetry": "B2u (∥ b)", "relative_intensity": 0, "raman_active": false, "kinetic_energy": "In 87%"}, {"frequency_cm-1": 47, "symmetry": "Ag", "relative_intensity": null, "raman_active": true, "kinetic_energy": "In 87%"}, {"frequency_cm-1": 49, "symmetry": "B3g", "relative_intensity": null, "raman_active": true, "kinetic_energy": "In 86%"}, {"frequency_cm-1": 50, "symmetry": "B3u (∥ a)", "relative_intensity": 1, "raman_active": false, "kinetic_energy": "In 87%"}, {"frequency_cm-1": 50, "symmetry": "B1g", "relative_intensity": null, "raman_active": true, "kinetic_energy": "In 91%"}, {"frequency_cm-1": 51, "symmetry": "Au", "relative_intensity": null, "raman_active": false, "kinetic_energy": "In 88%"}, {"frequency_cm-1": 53, "symmetry": "B1u (∥ c)", "relative_intensity": 0, "raman_active": false, "kinetic_energy": "In 92%"}, {"frequency_cm-1": 56, "symmetry": "B2g", "relative_intensity": null, "raman_active": true, "kinetic_energy": "In 90%"}, {"frequency_cm-1": 60, "symmetry": "B2u (∥ b)", "relative_intensity": 0, "raman_active": false, "kinetic_energy": "In 84%, S 16%"}, {"frequency_cm-1": 61, "symmetry": "Au", "relative_intensity": null, "raman_active": false, "kinetic_energy": "In 87%"}, {"frequency_cm-1": 61, "symmetry": "B2g", "relative_intensity": null, "raman_active": true, "kinetic_energy": "In 86%"}, {"frequency_cm-1": 61, "symmetry": "B1u (∥ c)", "relative_intensity": 0, "raman_active": false, "kinetic_energy": "In 87%"}, {"frequency_cm-1": 62, "symmetry": "B1g", "relative_intensity": null, "raman_active": true, "kinetic_energy": "In 92%"}, {"frequency_cm-1": 65, "symmetry": "Ag", "relative_intensity": null, "raman_active": true, "kinetic_energy": "In 85%, S 15%"}, {"frequency_cm-1": 66, "symmetry": "B3g", "relative_intensity": null, "raman_active": true, "kinetic_energy": "In 87%"}, {"frequency_cm-1": 72, "symmetry": "B3u (∥ a)", "relative_intensity": 0, "raman_active": false, "kinetic_energy": "In 91%"}, {"frequency_cm-1": 73, "symmetry": "B3u (∥ a)", "relative_intensity": 0, "raman_active": false, "kinetic_energy": "In 87%"}, {"frequency_cm-1": 73, "symmetry": "B1g", "relative_intensity": null, "raman_active": true, "kinetic_energy": "In 83%, S 17%"}, {"frequency_cm-1": 80, "symmetry": "B1g", "relative_intensity": null, "raman_active": true, "kinetic_energy": "In 81%, S 19%"}, {"frequency_cm-1": 85, "symmetry": "Ag", "relative_intensity": null, "raman_active": true, "kinetic_energy": "In 86%"}, {"frequency_cm-1": 89, "symmetry": "B3u (∥ a)", "relative_intensity": 3, "raman_active": false, "kinetic_energy": "In 79%, S 21%"}, {"frequency_cm-1": 89, "symmetry": "B2u (∥ b)", "relative_intensity": 8, "raman_active": false, "kinetic_energy": "In 88%"}, {"frequency_cm-1": 95, "symmetry": "Ag", "relative_intensity": null, "raman_active": true, "kinetic_energy": "In 77%, S 23%"}, {"frequency_cm-1": 105, "symmetry": "B1g", "relative_intensity": null, "raman_active": true, "kinetic_energy": "In 92%"}, {"frequency_cm-1": 106, "symmetry": "B2u (∥ b)", "relative_intensity": 6, "raman_active": false, "kinetic_energy": "In 85%"}, {"frequency_cm-1": 129, "symmetry": "B1g", "relative_intensity": null, "raman_active": true, "kinetic_energy": "In 84%, S 16%"}, {"frequency_cm-1": 131, "symmetry": "B2u (∥ b)", "relative_intensity": 4, "raman_active": false, "kinetic_energy": "In 80%, S 20%"}, {"frequency_cm-1": 131, "symmetry": "Ag", "relative_intensity": null, "raman_active": true, "kinetic_energy": "In 77%, S 23%"}, {"frequency_cm-1": 137, "symmetry": "B3u (∥ a)", "relative_intensity": 2, "raman_active": false, "kinetic_energy": "In 81%, S 19%"}, {"frequency_cm-1": 156, "symmetry": "B3u (∥ a)", "relative_intensity": 100, "raman_active": false, "kinetic_energy": "S 85%, In 15%", "motion": "stretches In–S"}, {"frequency_cm-1": 159, "symmetry": "B2u (∥ b)", "relative_intensity": 0, "raman_active": false, "kinetic_energy": "S 85%, In 15%", "motion": "stretches In–S"}, {"frequency_cm-1": 162, "symmetry": "Ag", "relative_intensity": null, "raman_active": true, "kinetic_energy": "S 76%, In 24%", "motion": "stretches In–S"}, {"frequency_cm-1": 173, "symmetry": "B1g", "relative_intensity": null, "raman_active": true, "kinetic_energy": "S 82%, In 18%", "motion": "stretches In–S"}, {"frequency_cm-1": 185, "symmetry": "B1g", "relative_intensity": null, "raman_active": true, "kinetic_energy": "In 63%, S 37%"}, {"frequency_cm-1": 186, "symmetry": "B2u (∥ b)", "relative_intensity": 61, "raman_active": false, "kinetic_energy": "In 56%, S 44%"}, {"frequency_cm-1": 188, "symmetry": "B2u (∥ b)", "relative_intensity": 29, "raman_active": false, "kinetic_energy": "S 58%, In 42%"}, {"frequency_cm-1": 193, "symmetry": "B3g", "relative_intensity": null, "raman_active": true, "kinetic_energy": "S 90%", "motion": "stretches In–S"}, {"frequency_cm-1": 193, "symmetry": "B1u (∥ c)", "relative_intensity": 85, "raman_active": false, "kinetic_energy": "S 87%", "motion": "stretches In–S"}, {"frequency_cm-1": 194, "symmetry": "B2g", "relative_intensity": null, "raman_active": true, "kinetic_energy": "S 91%", "motion": "stretches In–S"}, {"frequency_cm-1": 194, "symmetry": "Au", "relative_intensity": null, "raman_active": false, "kinetic_energy": "S 90%", "motion": "stretches In–S"}, {"frequency_cm-1": 197, "symmetry": "Ag", "relative_intensity": null, "raman_active": true, "kinetic_energy": "S 73%, In 27%", "motion": "stretches In–S"}, {"frequency_cm-1": 197, "symmetry": "B3u (∥ a)", "relative_intensity": 0, "raman_active": false, "kinetic_energy": "S 74%, In 26%", "motion": "stretches In–S"}, {"frequency_cm-1": 199, "symmetry": "B3u (∥ a)", "relative_intensity": 0, "raman_active": false, "kinetic_energy": "In 72%, S 28%"}, {"frequency_cm-1": 199, "symmetry": "Ag", "relative_intensity": null, "raman_active": true, "kinetic_energy": "In 74%, S 26%"}, {"frequency_cm-1": 214, "symmetry": "B1g", "relative_intensity": null, "raman_active": true, "kinetic_energy": "S 78%, In 22%", "motion": "stretches In–S"}, {"frequency_cm-1": 216, "symmetry": "B3u (∥ a)", "relative_intensity": 33, "raman_active": false, "kinetic_energy": "S 79%, In 21%", "motion": "stretches In–S"}, {"frequency_cm-1": 217, "symmetry": "B2u (∥ b)", "relative_intensity": 0, "raman_active": false, "kinetic_energy": "S 75%, In 25%", "motion": "stretches In–S"}, {"frequency_cm-1": 230, "symmetry": "Ag", "relative_intensity": null, "raman_active": true, "kinetic_energy": "S 78%, In 22%", "motion": "stretches In–S"}, {"frequency_cm-1": 236, "symmetry": "B1u (∥ c)", "relative_intensity": 50, "raman_active": false, "kinetic_energy": "S 86%", "motion": "stretches In–S"}, {"frequency_cm-1": 236, "symmetry": "Au", "relative_intensity": null, "raman_active": false, "kinetic_energy": "S 85%", "motion": "stretches In–S"}, {"frequency_cm-1": 237, "symmetry": "B1g", "relative_intensity": null, "raman_active": true, "kinetic_energy": "S 79%, In 21%", "motion": "stretches In–S"}, {"frequency_cm-1": 238, "symmetry": "B3g", "relative_intensity": null, "raman_active": true, "kinetic_energy": "S 85%", "motion": "stretches In–S"}, {"frequency_cm-1": 239, "symmetry": "B2g", "relative_intensity": null, "raman_active": true, "kinetic_energy": "S 85%", "motion": "stretches In–S"}, {"frequency_cm-1": 254, "symmetry": "Ag", "relative_intensity": null, "raman_active": true, "kinetic_energy": "S 82%, In 18%", "motion": "stretches In–S"}, {"frequency_cm-1": 255, "symmetry": "B2u (∥ b)", "relative_intensity": 46, "raman_active": false, "kinetic_energy": "S 85%", "motion": "stretches In–S"}, {"frequency_cm-1": 261, "symmetry": "B3u (∥ a)", "relative_intensity": 59, "raman_active": false, "kinetic_energy": "S 81%, In 19%", "motion": "stretches In–S"}, {"frequency_cm-1": 264, "symmetry": "Au", "relative_intensity": null, "raman_active": false, "kinetic_energy": "S 84%, In 16%", "motion": "stretches In–S"}, {"frequency_cm-1": 264, "symmetry": "B1u (∥ c)", "relative_intensity": 27, "raman_active": false, "kinetic_energy": "S 84%, In 16%", "motion": "stretches In–S"}, {"frequency_cm-1": 264, "symmetry": "Ag", "relative_intensity": null, "raman_active": true, "kinetic_energy": "S 87%", "motion": "stretches In–S"}, {"frequency_cm-1": 264, "symmetry": "B1g", "relative_intensity": null, "raman_active": true, "kinetic_energy": "S 75%, In 25%", "motion": "stretches In–S"}, {"frequency_cm-1": 265, "symmetry": "B2g", "relative_intensity": null, "raman_active": true, "kinetic_energy": "S 85%", "motion": "stretches In–S"}, {"frequency_cm-1": 265, "symmetry": "B3g", "relative_intensity": null, "raman_active": true, "kinetic_energy": "S 86%", "motion": "stretches In–S"}, {"frequency_cm-1": 270, "symmetry": "B3u (∥ a)", "relative_intensity": 4, "raman_active": false, "kinetic_energy": "S 84%, In 16%", "motion": "stretches In–S"}, {"frequency_cm-1": 272, "symmetry": "B2u (∥ b)", "relative_intensity": 6, "raman_active": false, "kinetic_energy": "S 70%, In 30%", "motion": "stretches In–S"}, {"frequency_cm-1": 276, "symmetry": "Ag", "relative_intensity": null, "raman_active": true, "kinetic_energy": "S 68%, In 32%", "motion": "stretches In–S"}, {"frequency_cm-1": 279, "symmetry": "B1g", "relative_intensity": null, "raman_active": true, "kinetic_energy": "S 77%, In 23%", "motion": "stretches In–S"}, {"frequency_cm-1": 287, "symmetry": "B3u (∥ a)", "relative_intensity": 0, "raman_active": false, "kinetic_energy": "S 72%, In 28%", "motion": "stretches In–S"}, {"frequency_cm-1": 299, "symmetry": "B1g", "relative_intensity": null, "raman_active": true, "kinetic_energy": "S 84%, In 16%", "motion": "stretches In–S"}, {"frequency_cm-1": 299, "symmetry": "B2u (∥ b)", "relative_intensity": 0, "raman_active": false, "kinetic_energy": "S 84%, In 16%", "motion": "stretches In–S"}]}, "structure": {"cell": {"a": 12.132, "b": 14.986, "c": 3.9}, "sites": [["In", "4g", 0.0274, 0.1889, 0], ["In", "4g", 0.106, 0.4242, 0], ["In", "4g", 0.1412, 0.0288, 0], ["In", "4g", 0.1618, 0.7062, 0], ["S", "4g", 0.3394, 0.095, 0], ["S", "4g", 0.3368, 0.4242, 0], ["S", "4g", 0.3573, 0.766, 0]], "relaxed_in": "r²SCAN+rVV10", "starting_structure": "a guess, made by putting other elements into another crystal's structure, and relaxing or resizing it with learned potentials"}, "ground_state": {"method": "r²SCAN+rVV10", "program": "dft", "energy_above_hull_meV_per_atom": 21, "magnetic_order": "none"}, "notes_on_the_results": {"notes": ["The second strongest line, at 193 cm⁻¹, is 85% as strong as the strongest, so a small error could make them change places.", "The Born charges, as means over directions and each element's atoms, are 2.41 for In and −3.22 for S. A line's dipole needn't follow from the mean Born charges, since their principal values run from 1.23 to 3.06 for In and from −3.91 to −2.57 for S.", "The remaining notes are on the crystal's structure and ground state.", "At its size, the gap in r²SCAN+rVV10 is typically 20 to 40% too narrow, by our tests, and can be under half the real one."]}, "run_times": {"this_property": ["r²SCAN+rVV10 finite-difference Γ-point phonons with their ground state (28 atoms, 56 k-points): 6.8 min on 16 vCPUs (AMD EPYC).", "r²SCAN DFPT permittivity and Born charges with their ground state (28 atoms, 56 k-points, 260-point k-mesh for the density and further k-points of its own for the field's response): 6.4 min on 16 vCPUs (AMD EPYC).", "Together these used 3.5 vCPU-hours."]}}